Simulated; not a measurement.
{"film": "amorphous In–Ga oxide (In:Ga = 2:1)", "defect": "one F in place of an O", "series": "F atoms in place of O in amorphous In–Ga oxide (In:Ga = 2:1), from site to site", "method": "Plane-wave PAW DFT in our DFT code, at the one k-point (¼, ¼, ¼) and at the film's own fixed lattice. r²SCAN found the structures, with the middle of a smooth cutoff at 330 eV in the searches and then at 540 eV. HSE06, DD-PBE0 and HISS are single points at those structures, at 510 eV. DD-PBE0 has 1/ε∞ = 0.259 of exact exchange, by the film's calculated ε∞, and HISS is a double range-separated hybrid. An even number of electrons was relaxed without spin, and then tested for a lower magnetic state in r²SCAN, but not in the hybrids. \"HSE06, relaxed\" is no single point, but has each structure converged again in HSE06. At each charge DFT relaxed starting structures about the site. Where a first round of those gave a form of the wanted sort, with an even number of electrons, a learned potential proposed more. The lowest form of that sort was taken, which needn't be the lowest in the cell. Where hops were searched, it then settled, step by step, into any lower minimum that it reaches with its charge kept, either over less than 0.2 eV or, if that minimum is no hop away, by a way no higher than its lowest hop. The film wasn't annealed about it. At +1 it's the ion F⁻ at the chosen O's site, or within 2.5 Å of it. At −1, r²SCAN searched for a form that traps two further electrons on metals, of which one lies within 4.2 Å of that site or of the ion. Where there is none, or the level (+1/−1) lies over the conduction edge, it's a shallow donor as far as this search shows, and any such trap is at most metastable. Its starts had the ion at or beside its site, so that form and level are for an ion that has had no time to diffuse away. Parting into a neutral vacancy and a distant ion is often lower, and is estimated apart, where both were calculated. That adds the vacancy's formation energy to that of the added ion that is its cell's lowest in r²SCAN, with no interaction or barrier. Charge 0 wasn't searched, since all three traps of one electron that we tested gave it to the band in a larger cell. A hop moves the defect by over 1.5 Å, or changes which anions are bonded to each other. It keeps its charge all the way, and in r²SCAN has a barrier back of at least 0.15 eV. Ways on which the charge leaves for a band weren't aimed at, and don't count. A move of under 2.5 Å counts only if the ion both loses a metal and gains one. Changing places with an O was hardly searched. A hop may only cross the void that it's in, and leaving that can take several times as much, so the lowest doesn't show how mobile it is. Its hops were aimed at places between the film's atoms. Most leave its own site vacant, though an O may move in. Those by way of a second vacancy, which may be far lower, weren't searched. A hop's barrier is r²SCAN's highest saddle over the start, with no zero-point energy or correction for images. Where it has several, those within 0.1 eV of that one were tested too, and some lower ones, as where its prefactor is large. Its rate adds the waiting time over any of them that lengthens the wait by a quarter or more in some method. An untested one may still be the slowest. A rate is along that one way, and counts no time in any minimum but the start. A hop's end may fall further. A single hop may be undone, so these aren't the activation energies of diffusion. Climbing-image nudged elastic bands (NEBs) ran towards the likeliest neighbouring minima. A saddle was sought at each hump, and any that converged was relaxed down both sides, until saddles, or NEBs with no hump, joined the two ends, or a few rounds had run. The lowest hops found are given, with each sort of end in turn. Rates are from harmonic transition-state theory with quantum modes and no thermal expansion, times Skodje and Truhlar's tunnelling factor for a parabolic barrier. A prefactor is one saddle's rate divided by exp(−barrier/kT), so it includes the zero-point energy, which the barrier leaves out. Every method's rate has r²SCAN's prefactor, in which any other mode within 15 cm⁻¹ of zero counts as 15. The modes are the whole cell's, at the lower cutoff. Structures and charges are r²SCAN's. A way that was still unjoined after a few rounds of NEBs was dropped, unless those put it under every joined hop, in which case more were run. In, Ga and Zn count as bonded to O, F or N within 2.65, 2.35 and 2.5 Å, and to Cl within 0.35 more. Two anions are bonded within 2.1 Å, or 2.3 with Cl. A metal's count of O leaves out an added O₂. Its bond to O is broken or made if it passes that length by 0.15 Å on both sides.", "film's_making": "The film is modelled by 8 cubic, periodic and stoichiometric cells of 180 atoms, with no surface and no hydrogen of their own. A learned potential cooled each from a melt, at 10 K/ps from 1,900 to 700 K, at no pressure. r²SCAN relaxed the cells to zero pressure, though a cube keeps a shear stress of about 1 GPa, and aged them: it put a vacancy (neutral, and +2) or a proton at each O, or a hydride beside each metal atom, relaxed, undid that and relaxed again, and kept any form that was over 0.04 eV lower with no O–O or metal–metal bond. A wider search can still find lower ones. A sputtered or ALD film isn't made so, and its structure may differ.", "known_errors": "At 14 sites of seven such defects in two compositions, r²SCAN's search was repeated with about twice the starts and paths. Two, of F and Cl in an O's place, found lower starts and hadn't ended. Of the others' 14 lowest barriers, eight stayed within 0.05 eV, and six fell, by 3 to 23%, so a lower hop is often missed. Converged again in cells four times as large, in r²SCAN at the lower cutoff, 13 barriers moved by 0.06 eV (root mean square; 4% of their mean), and one of them by about 20%. Another, which moves 26 atoms, didn't converge there. At the same structures, 94 r²SCAN barriers, none of them O₂'s, differed in VASP by 0.05 eV (root mean square; 4% of their mean), and the oxide ion's by 9%. Against the RPA at the same structures, 131 barriers of F, Cl, N₂ and the oxide ion differed by 8% in r²SCAN, 4% in HSE06, 5% in DD-PBE0 and 14% in HISS (root mean squares, over their mean of 1.3 eV). These defects' prefactors weren't tested, and nor was the harmonic approximation.", "lab_check": "We know of no measured barrier or rate that is surely this defect's, so these values are unchecked.", "cell": {"atoms": "In48 Ga24 O108", "side_Å": 13.2, "film's_density_g/cm³": 6.44}, "site": "cell 5, site 160 (InGa2), an O that was chosen at random, apart from its cell's others", "charges": [{"charge": "+1", "start": {"it_is": "a fluoride ion", "its_anions": [{"atom": "F", "its_metals_(and_how_many_O_each_has)": "Ga at 1.94 Å (4 O), Ga at 1.95 Å (4 O)", "Bader_charge_e": -0.79}]}, "search": "18 relaxations at neighbouring places, 15 NEBs and 17 saddles, some of which may be the same", "hops": [{"hop": "F moves to another place", "its_move_Å": 3.41, "its_metals": {"kept": "none", "lost": "Ga2", "gained": "In3"}, "from_its_site_at_the_start_and_the_end_Å": [0.4, 3.2], "an_O_ends_within_1_Å_of_where_it_was": true, "saddles_on_the_way": 2, "film's_change": {"furthest_move": "F by 3.41 Å", "move_over_0.5_Å": "1 F, 10 O, 4 In and 2 Ga", "bonds_broken": "10 In–O and 2 Ga–O", "bonds_made": "6 In–O and 4 Ga–O"}, "saddle": {"its_unstable_mode_moves_most": "F", "its_anions": [{"atom": "F", "its_metals_(and_how_many_O_each_has)": "In at 2.11 Å (5 O), In at 2.58 Å (6 O)", "Bader_charge_e": -0.81}], "atoms_within_3.5_Å_of_the_moving_F_xyz": "F 0.00 0.00 0.00; In 1.82 -0.67 -0.82; Ga -0.81 -1.21 1.92; O -2.17 -0.14 1.31; In -1.11 1.77 1.52; O -0.04 0.30 2.73; O 0.59 -2.01 -1.97; O 2.10 -1.79 1.05; O 0.02 3.01 -0.01; In -2.83 -1.12 -0.37; O 1.80 0.81 -2.36; O 2.95 0.77 0.45; O -1.42 -2.66 0.68; In 1.27 2.69 -1.68", "imaginary_wavenumber_cm⁻¹": 68}, "end": {"it_is": "a fluoride ion", "its_anions": [{"atom": "F", "its_metals_(and_how_many_O_each_has)": "In at 2.20 Å (5 O), In at 2.30 Å (5 O), In at 2.42 Å (5 O)", "Bader_charge_e": -0.8}]}, "end_over_the_start_eV": {"r²SCAN": -0.51, "HSE06": -0.6, "DD-PBE0": -0.62, "HISS": -0.79, "HSE06, relaxed": -0.61}, "barrier_eV": {"r²SCAN": 1.52, "HSE06": 1.45, "DD-PBE0": 1.45, "HISS": 1.39, "HSE06, relaxed": 1.44}, "barrier's_range_across_methods": {"eV": 0.13, "percent_of_their_mean": 9}, "zero-point_change_eV": 0.02, "rates": {"100 °C": {"prefactor_THz": 14.0, "log10_of_the_rate_per_second": {"r²SCAN": -7.4, "HSE06": -6.4, "DD-PBE0": -6.4, "HISS": -5.7, "HSE06, relaxed": -6.4}, "range_in_decades": 1.7}, "250 °C": {"prefactor_THz": 17.0, "log10_of_the_rate_per_second": {"r²SCAN": -1.4, "HSE06": -0.7, "DD-PBE0": -0.7, "HISS": -0.2, "HSE06, relaxed": -0.7}, "range_in_decades": 1.2}, "400 °C": {"prefactor_THz": 19.0, "log10_of_the_rate_per_second": {"r²SCAN": 1.9, "HSE06": 2.5, "DD-PBE0": 2.4, "HISS": 2.9, "HSE06, relaxed": 2.5}, "range_in_decades": 1.0}}, "notes": ["Much of the cell rearranges on the way, so its barrier and prefactor may depend strongly on the cell's size."]}], "barriers_of_the_other_hops_that_were_found,_in_r²SCAN_at_the_lower_cutoff_eV": [1.88, 2.03], "notes": ["r²SCAN's search also met a minimum 0.58 eV under the start, with the defect 3.5 Å away and 18 of the atoms moved by over 0.5 Å. That may be a gain of the film's own."]}], "note_on_the_runs": "A run of rough relaxations has up to four, with the time of all and the steps of the longest.", "run_times": ["rough r²SCAN relaxations of a search, in our DFT code, 5 runs (180 atoms): 433 to 1,735 s each on 4 vCPUs (AMD EPYC).", "rough r²SCAN bands, with their saddles and descents, in our DFT code, 15 runs (180 atoms): 385 to 11,474 s each on 4 vCPUs (AMD EPYC, Intel Xeon).", "r²SCAN saddle search and single point, in our DFT code (180 atoms): 313 s on 8 vCPUs (AMD EPYC).", "single points in HSE06, DD-PBE0, HISS, with the search for lower states, in our DFT code, 2 runs (180 atoms): 40 s each on one H100.", "HSE06 saddle search and single point, in our DFT code (180 atoms): 31 s on one H100.", "r²SCAN relaxation and single point, in our DFT code (180 atoms): 261 s on 8 vCPUs (AMD EPYC).", "HSE06 relaxation and single point, in our DFT code (180 atoms): 25 s on one H100.", "the whole cell's rough r²SCAN force constants, by finite differences, in our DFT code, 2 runs (180 atoms): 230 to 262 s each on one H100."]}